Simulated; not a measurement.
{"property": "segregation of a dopant, solute or vacancy to a planar fault", "host": "Si", "host_structure": "diamond-cubic", "fault": "extrinsic stacking fault on (1 1 1)", "guest": "Ge on a site of Si, neutral", "series": ["Guests on sites of Si at the extrinsic stacking fault on (1 1 1) in diamond-cubic Si"], "definition": "A segregation energy is that of the cell with the guest at a site, less that with it at the reference, 14.5 Å from the fault's middle. A negative one means that the fault binds the guest. The record is for this charge alone, which needn't be the stable one.", "method": "r²SCAN in VASP 6.6.1, with plane waves and PAW, in a fixed periodic cell of 240 sites, in which the faults lie 31 Å apart and the guest 13.3 Å from its images. The learned potential PET-MAD, which knows no charge, relaxed 24 starts, with the guest or its neighbours pushed off each site. r²SCAN relaxed every atom, from each ideal site, shaken and without symmetry. It took the PAW files Si and Ge_d, and our own optimiser moved the atoms. Any Bader charges are critic2's, on VASP's grid, and any moments are within the PAW spheres. The plane waves had a cutoff of 390 eV, with Gaussian smearing of 0.01 eV, and energies are taken to zero width. The k-mesh was 2×2×1, shifted off Γ. Each final structure was run with and without spin, unless it had closed shells and a gap of over 0.4 eV, and the lower state kept. HSE06 and PBEsol repeated the main sites as single points on r²SCAN's structures, at 390 and 390 eV. The structures were scaled by 0.999 for PBEsol, which brings the pure host to that functional's own volume. HSE06 began from r²SCAN's spin, at the one k-point (¼, ¼, ¼) and with a coarser grid for the orbitals, and its energies add r²SCAN's change from those to its own mesh and grid. There is no spin–orbit coupling, and no vibration or temperature. Neighbours are listed out to 2.87 Å, or to 1.22 times the nearest one's distance if that is more. The clean fault's and the perfect crystal's values are from smaller cells, with their own meshes and cutoffs.", "known_errors": "No segregation energy has been checked against a measurement. Wider or longer cells moved ten guests' energies by 0.003 eV (3%) on average, and at most by 0.019. A search with about three times the starts, and harder shakes, changed one of 32 cases drawn at random by over 0.01 eV: an interstitial H, by 0.08. None of those guests had a lone pair. Any checks and tests that are quoted were made in another program, our DFT code, on like cells. On 33 cases in semiconductors, the two programs' segregation energies differed on average by 0.005 eV (2%) in r²SCAN and 0.004 (2%) in HSE06, and at most by 0.04 of 1.5 eV.", "segregation_energy_on_the_site_nearest_the_fault's_middle_eV": {"r2SCAN": 0.006, "HSE06": 0.006, "PBEsol": 0.008}, "agreement": "Every method is within 0.01 of zero.", "lowest_site_near_the_fault": {"height_ang": -1.96, "segregation_energy_eV": {"r2SCAN": -0.014, "HSE06": -0.014, "PBEsol": -0.013}}, "sites": [{"height_ang": -1.18, "segregation_energy_eV": {"r2SCAN": 0.006, "HSE06": 0.006, "PBEsol": 0.008}, "r2SCAN": {"without_the_guest": {"stacking": "cubic", "neighbours_ang": "4 Si at 2.355"}, "neighbours_ang": "1 Si at 2.386, 3 Si at 2.392", "move_off_the_site_ang": 0.0, "bader_charge_e": -0.4, "gap_on_a_mesh_that_misses_the_band_edges_eV": 0.95}}, {"height_ang": -1.96, "segregation_energy_eV": {"r2SCAN": -0.014, "HSE06": -0.014, "PBEsol": -0.013}, "r2SCAN": {"without_the_guest": {"stacking": "hexagonal", "neighbours_ang": "3 Si at 2.356, 1 Si at 2.374"}, "neighbours_ang": "3 Si at 2.392, 1 Si at 2.409", "move_off_the_site_ang": 0.0, "bader_charge_e": -0.4, "gap_on_a_mesh_that_misses_the_band_edges_eV": 0.95}}, {"height_ang": -4.34, "segregation_energy_eV": {"r2SCAN": -0.014, "HSE06": -0.014, "PBEsol": -0.013}, "r2SCAN": {"without_the_guest": {"stacking": "hexagonal", "neighbours_ang": "3 Si at 2.357, 1 Si at 2.374"}, "neighbours_ang": "3 Si at 2.392, 1 Si at 2.409", "move_off_the_site_ang": 0.0, "bader_charge_e": -0.4, "gap_on_a_mesh_that_misses_the_band_edges_eV": 0.96}}, {"height_ang": -5.13, "segregation_energy_eV": {"r2SCAN": 0.004}, "r2SCAN": {"without_the_guest": {"stacking": "cubic", "neighbours_ang": "4 Si at 2.356"}, "neighbours_ang": "4 Si at 2.391", "move_off_the_site_ang": 0.0, "bader_charge_e": -0.4, "gap_on_a_mesh_that_misses_the_band_edges_eV": 0.95}}, {"height_ang": -13.76, "segregation_energy_eV": {"r2SCAN": 0.0}, "r2SCAN": {"without_the_guest": {"stacking": "cubic", "neighbours_ang": "4 Si at 2.355"}, "neighbours_ang": "4 Si at 2.391", "move_off_the_site_ang": 0.0, "bader_charge_e": -0.4, "gap_on_a_mesh_that_misses_the_band_edges_eV": 0.96}}, {"height_ang": 14.54, "role": "the reference", "stands_at_eV": 0.0, "r2SCAN": {"without_the_guest": {"stacking": "cubic", "neighbours_ang": "4 Si at 2.355"}, "neighbours_ang": "4 Si at 2.391", "move_off_the_site_ang": 0.0, "bader_charge_e": -0.4, "gap_on_a_mesh_that_misses_the_band_edges_eV": 0.96}}], "change_in_the_fault's_energy_for_each_percent_of_those_sites_mJ_per_m2": {"about": "It's an estimate for dilute guests spread at random, with no segregation. One part sums the energies on the 8 atomic planes of Si nearest the fault, and is uncertain by about 0.5, from the reference alone. The other is from the fault's own stress, as each per cent changes the lattice by +0.035%, taken as alike along all axes.", "r2SCAN": 0.0, "its_parts": {"from_the_sites": -0.5, "from_the_lattice": 0.5}}, "relaxation_volume_at_the_reference_from_the_cell's_pressure_r2SCAN_ang3": 2.1, "clean_fault_r2SCAN": {"energy_mJ_per_m2": 42.3, "expansion_along_the_normal_ang": 0.036, "volume_for_each_site_ang3": 20.15}, "perfect_crystal_r2SCAN": {"space_group": "Fd-3m (227)", "unstrained_cell_to_which_the_indices_refer": {"a_ang": 5.44, "b_ang": 5.44, "c_ang": 5.44, "alpha": 90.0, "beta": 90.0, "gamma": 90.0}, "bulk_modulus_at_fixed_shape_and_sites_GPa": 98, "unstrained_gap_on_its_own_denser_mesh_eV": 0.78}, "structures_r2SCAN": {"about": "The atoms are those nearest the guest, in Å from it, with z along the fault's normal.", "cell_ang": [[11.54, -6.663, 0.0], [0.0, 13.325, 0.0], [0.0, 0.0, 31.444]], "at_a_height_of_-1.18_ang": ["Ge 0.000 0.000 0.000", "Si -0.001 0.000 2.386", "Si -1.952 -1.127 -0.801", "Si 1.952 -1.127 -0.802", "Si 0.000 2.254 -0.801", "Si 1.927 1.113 3.144", "Si 0.000 -2.226 3.144", "Si 3.854 0.000 -0.002", "Si 1.927 -3.338 -0.003", "Si -1.929 1.114 3.145", "Si 1.926 3.339 -0.002", "Si -1.927 3.339 -0.003", "Si -1.930 -3.339 -0.003", "Si -3.856 -0.001 -0.003", "Si -1.929 -1.113 -3.170", "Si 1.927 -1.114 -3.171", "Si -0.001 2.226 -3.171", "Si -0.001 0.000 -3.947"], "at_the_reference": ["Ge 0.000 0.000 0.000", "Si 1.951 1.127 -0.797", "Si -0.001 -0.001 2.391", "Si 0.000 -2.254 -0.797", "Si -1.952 1.127 -0.797", "Si 3.854 0.001 0.000", "Si 1.928 1.113 -3.148", "Si 1.927 3.338 0.001", "Si -1.927 -3.339 0.000", "Si 1.927 -1.113 3.148", "Si 0.000 -2.226 -3.148", "Si 1.926 -3.339 0.000", "Si -3.855 0.001 -0.001", "Si 0.000 2.225 3.148", "Si -1.928 1.113 -3.147", "Si -1.928 3.339 0.000", "Si -1.928 -1.112 3.150"]}, "run_times": ["r²SCAN relaxation of the perfect crystal, in VASP (2 atoms): 40 s on 16 vCPUs (AMD EPYC).", "r²SCAN relaxation of a fault, with single points of it and of the perfect crystal, in VASP (20 atoms): 206 s on 32 vCPUs (AMD EPYC).", "a search of a guest's sites and forms on the learned potential PET-MAD (240 atoms): 135 s on 16 vCPUs (AMD EPYC).", "r²SCAN runs of the wide cell without a guest, in VASP, 2 runs (240 atoms): 974 to 2,368 s each on 32 vCPUs (AMD EPYC).", "r²SCAN relaxation and single point of a guest at one site, in VASP, 6 runs (240 atoms): 1,713 to 2,036 s each on 32 vCPUs (AMD EPYC).", "HSE06 single points on r²SCAN's structures, in VASP, 4 runs (240 atoms): 2,918 to 6,435 s each on 32 vCPUs (AMD EPYC, Intel Xeon).", "PBEsol search for the perfect crystal's volume, in VASP (2 atoms): 10 s on 16 vCPUs (Intel Xeon).", "PBEsol single points on r²SCAN's structures, in VASP, 4 runs (240 atoms): 297 to 369 s each on 32 vCPUs (AMD EPYC, Intel Xeon)."]}